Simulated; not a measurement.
{"reaction": "SiH4 + Br → SiH3 + HBr", "what": "Abstraction in the gas: Br takes H from Si.", "about": "One reaction of two uncharged molecules in the gas. The first is a precursor for atomic layer or chemical vapour deposition, a fragment of one or the product of its earlier exchanges, and the other a co-reactant, etchant, by-product or radical that it may meet. Such reactions run where doses overlap, and are only analogues of those on a surface. The reaction was listed by rule, so the same pair may react faster in another way, and its molecules may never have been made. Each is taken as a monomer, though some, such as BH3 and many of Al's, dimerise. Formulas show which atoms are joined, and no multiple bonds.", "method": {"program": "PySCF 2.15.1, in Gaussian basis sets with density fitting. Elements beyond Kr have scalar-relativistic core potentials, and lighter ones no relativity.", "search": "The learned potential OrbMol-v2 searched each molecule's shapes, conformers and spins. It sought the path from random guesses with the bonds half made, and by drawing the free molecules together, and followed each saddle down on both sides. Isomers of one complex are taken to interconvert freely.", "structures": "The lowest few forms of each molecule and the lowest path's saddles were relaxed in ωB97X-D3(BJ), in def2-TZVP with def2-SVP on C and H. So were that path's intermediates, and the reactants' complex and the deepest one where the potential binds them by over 34 kJ/mol, in one whole spin. That functional also gave the harmonic vibrations (by finite differences), the dipoles, the Mayer bond orders and the Hirshfeld charges, whose free atoms are spherical, spin-restricted Hartree–Fock ones.", "energies": "Single points on those structures in def2-TZVPD, with no counterpoise correction. ωB97M-V is the main method, and each molecule has the spin that is lowest in it. Open shells are unrestricted, and so is a singlet saddle, pair's complex or molecule with a partly filled d shell, where ωB97X-D3(BJ) finds that lower. Those states were tested for stability only in that functional, from which the others start. The d⁰ molecules of Cr, Ru and Os were tested too, unless a doubt says otherwise, but are taken as open shells only where all four functionals prefer that by 8 kJ/mol or more, since exact exchange favours it. Other singlet molecules are restricted and untested. r²SCAN has no exact exchange, and usually puts barriers too low. Spin–orbit coupling is left out, but for the levels of free O, OH and halogen atoms, which are from separate first-order PBE0 runs in our DFT code.", "CCSD(T)": "On restricted Hartree–Fock orbitals with a frozen core, in def2-TZVPP, plus MP2's change on going to def2-QZVPP. It isn't extrapolated to a complete basis. Transition metals' outer s and p shells, and the d shells of Ga to Br and In to I, are correlated in these valence bases with no counterpoise correction, which overbinds their saddles and complexes (by up to 26 kJ/mol, or 39%, in a few tests in MP2).", "thermal_terms": "Ideal gases at 1 bar, of rigid rotors with unscaled harmonic vibrations, each in one conformer. The entropy of modes under about 100 cm⁻¹ is damped by Grimme's formula. All the methods share these terms.", "rates": "Transition-state theory from the free reactants over each saddle, with Eckart's tunnelling. That is in series with their meeting, as hard spheres 5 Å across, and with the products' parting, by detailed balance with such a meeting (or for a single product, with its falling apart at kT/h). They're forward rates, in the limit of high pressure, with any complex in a steady state. An error of 10 kJ/mol changes one eightfold at 300 °C. The shared entropies' error can be tenfold too, and isn't in the spread."}, "known_errors": ["Against measurements on small molecules, ωB97M-V missed three of our five marks. Its reaction enthalpies are off by 7 kJ/mol on average (8%) in 27 cases with no transition metal, which passed, and by 20 (24%) in 14 with one, which missed. Its 16 rates of abstraction are off threefold on average, which passed. Its 12 other rates are off twentyfold, and their changes between like cases by 106%, which missed. The worst are its only two of transition metals: Ti(NMe2)4 with NH3 is ten million times too slow, for no known reason, and Fe(CO)4 with H2, which changes spin, 20,000 times too fast. Its 20 activation energies are off by 7 kJ/mol (42%), which missed. In that order CCSD(T), which lacks that Ti case, is off by 6%, 16%, elevenfold, eightfold and 21%. Four more cases have no calculated rate. Nearly all the rates are of silanes and germanes, and none is of Mo, W, Ru, Rh or Ir, nor of an exchange between centres, a silylation, an addition to an oxo or a transfer of O.", "In 47 random cases with a rate, most of them small, a separate search from other random starts gave one over ten times higher in 1 (2%), by 300,000 times, and over ten times lower in 2.", "DFT refines only the potential's lowest saddle for a stage, unless that fails. "], "molecules": {"SiH4": {"spin": "singlet", "reacting_bonds": ["Si–H 1.48 Å, order 0.96"], "charges_e": ["Si +0.29"], "dipole_D": 0.0, "symmetry_number": 12}, "Br": {"spin": "doublet", "dipole_D": 0.0, "symmetry_number": 1}, "SiH3": {"spin": "doublet", "dipole_D": 0.01, "symmetry_number": 3}, "HBr": {"spin": "singlet", "reacting_bonds": ["Br–H 1.42 Å, order 0.99"], "charges_e": ["Br -0.10"], "dipole_D": 0.95, "symmetry_number": 1}}, "reaction_enthalpy_at_298_K_kJ_mol": {"ωB97M-V": 28.9, "PW6B95-D3(BJ)": 19.2, "PBE0-D3(BJ)": 8.6, "r²SCAN-D4": 2.1, "CCSD(T)": 18.3, "range": "26.8 kJ/mol, 174% of their mean size", "signs": "agree"}, "of_which_zero_point_kJ_mol": -10.3, "reaction_entropy_at_298_K_J_mol_K": 36.0, "ωB97M-V_reaction_free_energy_at_1_bar_kJ_mol": {"100 °C": 15.4, "200 °C": 11.7, "300 °C": 7.9, "400 °C": 4.2}, "paths": [{"whole_spin": "doublet", "tries": 64, "path": "The lowest found. A lower one may exist.", "stages": [{"no_barrier": "On the potential the free products can fall together into the reactants' complex with no barrier. ωB97X-D3(BJ) single points at 18 places on that approach, from +0 to -35 kJ/mol over those molecules in their lowest spins, show none over 4 kJ/mol, though one between two of them wouldn't show, and that functional and basis tend to bind more than ωB97M-V does."}]}], "rates": {"no_saddle": "The methods enter only by the reaction's free energy, so their agreement says nothing of the rate's error.", "°C": [100, 200, 300, 400], "log10_rate_constant_cm3_per_molecule_and_s": {"ωB97M-V": [-11.5, -10.6, -10.0, -9.7], "PW6B95-D3(BJ)": [-10.2, -9.7, -9.5, -9.3], "PBE0-D3(BJ)": [-9.4, -9.3, -9.3, -9.2], "r²SCAN-D4": [-9.3, -9.3, -9.3, -9.2], "CCSD(T)": [-10.1, -9.6, -9.4, -9.3], "range": [2.2, 1.3, 0.7, 0.5]}, "ωB97M-V_log10_chance_per_collision": [-2.2, -1.3, -0.8, -0.5], "ωB97M-V_limited_at_300_°C_by": "the products' parting, so this is only a ceiling, and the need to line up can make the real rate far lower"}, "run_times": ["search over shapes, conformers and spins, with the learned potential OrbMol-v2, 3 runs (2 to 5 atoms): 12 to 14 s each on 4 vCPUs (AMD EPYC, Intel Xeon).", "ωB97X-D3(BJ) relaxations and vibrations, and single points in four functionals, in PySCF, 4 runs (1 to 5 atoms): 7 to 24 s each on 4 vCPUs (AMD EPYC).", "search for a reaction's path, with the learned potential OrbMol-v2 (6 atoms): 54 s on 16 vCPUs (AMD EPYC).", "ωB97X-D3(BJ) single points along a path, in PySCF (6 atoms): 154 s on 4 vCPUs (AMD EPYC).", "CCSD(T) in a triple-zeta basis, and MP2 in that and a quadruple-zeta one, in PySCF, 4 runs (1 to 5 atoms): 5 to 38 s each on 4 vCPUs (AMD EPYC)."]}